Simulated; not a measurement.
{"material": "F-43m AlAs(100) on Fm-3m BaS(100)", "family": "junctions of semiconductors and insulators", "design": {"substrate": "BaS", "film": "AlAs", "fit": 1}, "method": "One abrupt interface between two stoichiometric slabs in vacuum, at 0 K, with the film strained to the substrate. Indices are on the axes of each space group's standard setting. Each crystal was relaxed beforehand in r²SCAN+rVV10 in VASP. The learned potential PET-MAD ranked its faces and endings, and with D3 chose the arrangement, and but for magnetic metals and some other magnets set the film's thinning and inner displacements and each slab's far face, which DFT holds as they are. r²SCAN+rVV10 in our DFT code (PAW, 480 eV, dipole correction) relaxed up to 6 Å on each side of the interface, and the same atoms of each slab alone, for up to three pairs of endings. The values are those of the pair with the highest work of separation less the cost of its two cuts, which is the potential's less what the bare slabs gain in DFT. Band edges are those of the unstrained bulk crystals in HSE06, plus any spin–orbit shift from r²SCAN in VASP, lined up by the atoms' potentials in each slab's middle, and followed to the interface along any field there.", "check_against_measurements": {"summary": "The valence offsets were compared with published measurements on 103 pairs, whatever face was measured, and the conduction offsets on 40, many of them derived from measured gaps. They were 0.91 and 0.93 eV off (root mean square). Half of the valence offsets were within 0.38 eV, but 19 missed by over 1 eV, and the worst by 3.9 eV. Sorted afterwards, those with a face that is said to be made neutral by a partly filled plane, or with a warning of a field, did no better than predicting no change, and those with a gap of over 6 eV were about 1.2 eV off. The work and the dipole are unchecked. About a fifth of the library was added after this comparison: most of its magnets, ordered alloys and semimetals, every crystal of over 24 atoms, and those with Pr, Nd or a noble gas.", "properties": {"valence offset": {"bar": "missed, with a mean error in a change of 0.92 eV, against a bar of 0.35 and 1.76 for predicting no change", "least_change_taken_as_resolved": "0.95 eV"}, "conduction offset": {"bar": "missed, with a mean error in a change of 0.70 eV, against a bar of 0.35 and 1.42 for predicting no change", "least_change_taken_as_resolved": "0.95 eV"}}}, "known_limit": "Our DFT code often warns that a k-mesh, which is shifted off Γ, lacks the crystal's symmetry. For 107 bulk crystals with that warning, the HSE06 gaps were within 0.1 eV of VASP's. Its effect on the slabs is untested.", "warnings": ["Nothing tests how far the two crystals would react in time, or whether this interface could be grown. Other faces, endings or oxygen contents can give very different values."], "caution": "Some of these results are doubtful; see the notes after them.", "substrate": {"formula": "BaS", "space_group": "Fm-3m", "lattice_lengths_A": [6.388, 6.388, 6.388], "face": "(100)", "cells_in_the_ending": 1, "outer_planes_before_relaxing": "BaS, BaS at 3.2 Å", "on_the_relaxed_bare_face": "each element's outermost atom lies at a depth of 0.0 Å for Ba and 0.0 Å for S", "hse06_gap_eV": 3.07, "r2scan_rvv10_gap_without_spin_orbit_coupling_eV": 2.5, "spin_orbit_coupling_included": true, "bare_ionisation_energy_eV": 4.93, "bare_electron_affinity_eV": 1.86}, "film": {"formula": "AlAs", "space_group": "F-43m", "lattice_lengths_A": [5.667, 5.667, 5.667], "face": "(100)", "cells_in_the_ending": 2, "outer_planes_before_relaxing": "Al, As₂ at 1.4 Å, Al₂ at 2.8 Å", "on_the_relaxed_bare_face": "each element's outermost atom lies at a depth of 0.0 Å for As and 0.1 Å for Al", "note": "The lattice lengths are the unstrained crystal's, and the bare levels the strained film's.", "hse06_gap_eV": 1.98, "r2scan_rvv10_gap_without_spin_orbit_coupling_eV": 1.76, "spin_orbit_coupling_included": true, "bare_ionisation_energy_eV": 5.82, "bare_electron_affinity_eV": 3.84}, "fit": "10 cells of AlAs(100) on 8 of BaS(100), with [02-1] along [001], in 163.2 Å² and 236 atoms; the film is strained by +0.8% and +0.8% in the plane and −0.8% along its normal", "values": {"valence_offset_eV": 0.01, "conduction_offset_eV": -1.07, "work_of_separation_J_per_m2": 0.69, "shortest_distance_across_A": 2.21, "interface_dipole_eV": 0.9, "alignment": "between types I and II, as the two valence edges are nearly level"}, "standard_errors": {}, "definitions": {"valence_offset_eV": "The film's valence edge less the substrate's.", "conduction_offset_eV": "The film's conduction edge less the substrate's.", "work_of_separation_J_per_m2": "The energy to part the interface into two relaxed slabs, with the film still strained.", "shortest_distance_across_A": "The shortest distance between an atom of the substrate and one of the film.", "interface_dipole_eV": "How far joining raises the film's levels against the substrate's, from where a common vacuum level puts them."}, "search": ["the learned potential PET-MAD, with D3's dispersion, relaxed 32 placings of 2 pairs of endings, and has a work of separation of 0.73 J/m² for this one", "BaS ends, before relaxing and in one cell of its face, in BaS, BaS at 3.2 Å", "AlAs(100) is made neutral by a partly filled outer plane, and ends, before relaxing and in 2 cells of its face, in Al, As₂ at 1.4 Å, Al₂ at 2.8 Å"], "other_endings": ["in the same DFT with AlAs ending in As, Al₂ at 1.4 Å, As₂ at 2.8 Å, which ranks 0.65 J/m² behind: valence offset +0.00 eV, conduction offset −1.09 eV, dipole +1.74 eV and work of separation 0.35 J/m², with a bare ionisation energy of 6.67 eV for AlAs and As–S nearest across (its joined cell's furthest atom, of As, moved 0.94 Å; less sure, for states deep in a bare slab's gap)"], "bonding": "shortest distance across 2.21 Å (Al–S, the film's atom first); contacts within 1.17 times their covalent radii and 0.7 Å of both atoms' shortest: Al–S 1.2 per nm² at 2.21 Å, As–Ba 5.5 per nm² at 3.40–3.91 Å", "structure": {"cell_A": [[9.034, 9.034, 0.0], [-9.034, 9.034, 0.0], [0.0, 0.0, 50.4]], "symbols": "Ba S Ba S Ba S Ba S Ba S Ba S Ba S Ba S Ba S Ba S Ba S Ba S Ba S Ba S Ba S Ba S Ba S Ba S Ba S Ba S Ba S Ba S Ba S Ba S Ba S Ba S Ba S Ba S Ba S Ba S Ba S Ba S Ba S Ba S Ba S Ba S Ba S Ba S Ba S Ba S Ba S Ba S Ba S Ba S Ba S Ba S Ba S Ba S Al As As Al Al As As Al Al As As Al Al As As Al Al As As Al Al As As Al Al As As Al Al As As Al Al As As Al Al As As Al Al As As Al Al As As Al Al As As Al Al As As Al Al As As Al Al As As Al Al As As Al Al As As Al Al As As Al Al As As Al Al As As Al Al As As Al Al As As Al Al As As Al Al As As Al Al As As Al Al As As Al Al As As Al Al As As Al Al As As Al Al As As Al Al As As Al Al As As Al Al As As Al Al As As Al", "substrate_atoms": 96, "positions_from_the_learned_potential_A": [[-2.26, 6.78, 7.12], [-4.51, 4.52, 7.12], [-4.51, 4.52, 10.26], [-2.26, 6.78, 10.25], [-2.26, 6.78, 13.47], [-4.52, 4.52, 13.47], [-4.52, 4.52, 16.66], [-2.26, 6.78, 16.66], [-2.27, 6.78, 19.84], [-4.52, 4.53, 19.83], [4.52, 13.52, 23.09], [-2.26, 6.9, 22.85], [-2.26, 11.29, 7.12], [-4.51, 9.04, 7.12], [-4.51, 9.04, 10.26], [-2.26, 11.3, 10.25], [-2.26, 11.29, 13.47], [-4.52, 9.03, 13.47], [-4.52, 9.03, 16.66], [-2.26, 11.29, 16.66], [-2.24, 11.28, 19.91], [-4.54, 9.09, 19.89], [-4.6, 8.83, 23.11], [-2.31, 11.26, 23.26], [-6.77, 11.29, 7.12], [-9.03, 9.04, 7.12], [0.0, 0.0, 10.26], [2.26, 2.26, 10.25], [2.26, 2.26, 13.47], [0.0, 0.0, 13.47], [0.0, 0.0, 16.66], [2.26, 2.26, 16.66], [2.23, 2.27, 19.91], [0.03, 0.03, 19.9], [8.9, 8.99, 23.3], [2.26, 2.28, 23.25], [2.26, 6.78, 7.12], [0.0, 4.52, 7.12], [0.0, 4.52, 10.26], [2.26, 6.78, 10.25], [2.26, 6.78, 13.47], [0.0, 4.52, 13.47], [0.0, 4.52, 16.66], [2.26, 6.78, 16.66], [2.27, 6.76, 19.84], [-0.0, 4.51, 19.88], [-0.22, 4.64, 23.12], [2.27, 6.67, 22.86], [2.26, 11.29, 7.12], [0.0, 9.04, 7.12], [0.0, 9.04, 10.26], [2.26, 11.3, 10.25], [2.26, 11.29, 13.47], [0.0, 9.03, 13.47], [0.0, 9.03, 16.66], [2.26, 11.29, 16.66], [2.26, 11.3, 19.86], [-0.0, 9.04, 19.88], [0.22, 8.92, 23.14], [2.26, 11.27, 22.9], [-6.77, 6.78, 7.12], [0.0, 13.55, 7.12], [0.0, 13.56, 10.26], [-6.77, 6.78, 10.25], [2.26, 15.81, 13.47], [0.0, 13.55, 13.47], [0.0, 13.55, 16.66], [2.26, 15.81, 16.66], [2.22, 15.79, 19.86], [-0.04, 13.52, 19.9], [0.12, 13.58, 23.35], [2.24, 15.75, 22.88], [-2.26, 15.81, 7.12], [-4.51, 13.55, 7.12], [4.52, 4.52, 10.26], [6.78, 6.78, 10.25], [-2.26, 15.81, 13.47], [4.52, 4.52, 13.47], [4.52, 4.52, 16.66], [-2.26, 15.81, 16.66], [-2.23, 15.81, 19.86], [-4.5, 13.5, 19.9], [4.58, 4.72, 23.15], [6.79, 6.83, 22.88], [-2.26, 2.26, 7.12], [4.52, 9.04, 7.12], [4.52, 9.04, 10.26], [-2.26, 2.26, 10.25], [6.78, 11.29, 13.47], [4.52, 9.03, 13.47], [4.52, 9.03, 16.66], [6.78, 11.29, 16.66], [6.77, 11.28, 19.86], [4.51, 9.02, 19.82], [4.51, 9.07, 23.05], [-2.27, 2.29, 22.89], [-0.97, 4.02, 43.09], [-1.99, 6.07, 43.28], [3.67, 12.81, 43.28], [-0.06, 6.72, 41.82], [-3.67, 4.92, 41.83], [-2.75, 3.12, 40.39], [-4.59, 6.72, 40.39], [-0.96, 4.02, 38.99], [-2.77, 7.63, 38.99], [-1.87, 5.82, 37.58], [3.55, 13.05, 37.58], [-5.48, 8.53, 36.17], [-3.67, 4.92, 36.17], [-2.77, 3.11, 34.77], [-4.58, 6.73, 34.77], [-0.96, 4.02, 33.36], [-2.77, 7.63, 33.36], [-1.87, 5.82, 31.96], [3.55, 13.05, 31.96], [-5.47, 8.53, 30.55], [-3.65, 4.92, 30.58], [-2.74, 3.16, 29.1], [-4.49, 6.7, 29.09], [2.66, 14.89, 27.7], [4.46, 11.25, 27.71], [-1.64, 5.88, 26.28], [3.42, 13.0, 26.31], [-3.62, 4.96, 27.11], [-4.58, 11.24, 43.09], [3.43, 4.26, 43.28], [0.06, 1.97, 43.28], [-3.67, 13.95, 41.82], [1.75, 3.11, 41.83], [-6.37, 10.34, 40.39], [0.83, 4.91, 40.39], [-4.58, 11.24, 38.99], [2.65, 5.82, 38.99], [3.55, 4.02, 37.58], [-0.06, 2.21, 37.58], [-0.06, 6.73, 36.17], [1.75, 3.11, 36.17], [-6.38, 10.34, 34.77], [0.84, 4.92, 34.77], [-4.58, 11.24, 33.36], [2.65, 5.82, 33.36], [3.55, 4.02, 31.96], [-0.06, 2.21, 31.96], [-0.06, 6.73, 30.55], [1.77, 3.1, 30.59], [-6.34, 10.36, 29.2], [0.85, 4.88, 29.22], [-0.82, 4.01, 27.68], [-8.08, 9.53, 27.72], [3.74, 4.1, 26.32], [-0.16, 2.11, 26.23], [1.99, 2.76, 25.42], [6.26, 7.63, 43.09], [5.24, 9.68, 43.28], [1.86, 7.39, 43.28], [7.17, 10.34, 41.82], [3.55, 8.53, 41.83], [4.47, 6.73, 40.39], [2.64, 10.33, 40.39], [6.26, 7.63, 38.99], [4.46, 11.24, 38.99], [5.36, 9.44, 37.58], [1.75, 7.63, 37.58], [1.75, 12.15, 36.17], [3.55, 8.53, 36.17], [4.46, 6.73, 34.77], [2.65, 10.34, 34.77], [6.26, 7.63, 33.36], [4.46, 11.24, 33.36], [5.36, 9.44, 31.96], [1.75, 7.63, 31.96], [1.74, 12.16, 30.54], [3.53, 8.55, 30.58], [4.36, 6.77, 29.1], [2.62, 10.3, 29.11], [0.68, 9.45, 27.69], [2.51, 5.75, 27.67], [5.49, 9.5, 26.31], [1.5, 7.58, 26.3], [3.47, 8.55, 27.08], [2.64, 14.86, 43.09], [-7.41, 7.87, 43.28], [-1.75, 14.62, 43.28], [-5.48, 8.53, 41.82], [-0.06, 15.76, 41.83], [0.86, 13.96, 40.39], [8.06, 8.52, 40.39], [2.65, 14.86, 38.99], [-8.19, 9.44, 38.99], [-7.29, 7.63, 37.58], [-1.87, 14.86, 37.58], [7.17, 10.34, 36.17], [-0.06, 15.76, 36.17], [0.84, 13.95, 34.77], [8.07, 8.53, 34.77], [2.65, 14.86, 33.36], [-8.19, 9.44, 33.36], [-7.29, 7.63, 31.96], [-1.87, 14.86, 31.96], [7.17, 10.34, 30.54], [-0.06, 15.76, 30.59], [0.8, 14.0, 29.11], [8.11, 8.5, 29.11], [6.23, 7.6, 27.7], [-1.06, 12.98, 27.73], [-7.14, 7.74, 26.29], [-2.01, 14.75, 26.3], [-0.07, 15.79, 27.12], [0.84, 9.44, 43.09], [-0.18, 11.49, 43.28], [-3.56, 9.2, 43.28], [1.75, 12.14, 41.82], [-1.87, 10.34, 41.83], [-0.95, 8.54, 40.39], [-2.78, 12.14, 40.39], [0.84, 9.44, 38.99], [-0.96, 13.05, 38.99], [-0.06, 11.24, 37.58], [-3.67, 9.44, 37.58], [-3.67, 13.95, 36.17], [-1.87, 10.34, 36.17], [-0.96, 8.53, 34.77], [-2.77, 12.15, 34.77], [0.84, 9.44, 33.36], [-0.96, 13.05, 33.36], [-0.06, 11.24, 31.96], [-3.67, 9.44, 31.96], [-3.69, 13.97, 30.55], [-1.89, 10.36, 30.59], [-0.98, 8.58, 29.23], [-2.8, 12.14, 29.2], [-4.57, 11.26, 27.75], [-2.63, 7.73, 27.65], [0.07, 11.36, 26.25], [-3.84, 9.4, 26.31], [-2.08, 10.73, 25.42]], "relaxed_positions_A": [[-2.26, 6.78, 7.12], [-4.51, 4.52, 7.12], [-4.51, 4.52, 10.26], [-2.26, 6.78, 10.25], [-2.26, 6.78, 13.47], [-4.52, 4.52, 13.47], [-4.52, 4.52, 16.66], [-2.26, 6.78, 16.66], [-2.27, 6.79, 19.82], [-4.52, 4.53, 19.83], [4.51, 13.52, 23.04], [-2.27, 6.9, 22.86], [-2.26, 11.29, 7.12], [-4.51, 9.04, 7.12], [-4.51, 9.04, 10.26], [-2.26, 11.3, 10.25], [-2.26, 11.29, 13.47], [-4.52, 9.03, 13.47], [-4.52, 9.03, 16.66], [-2.26, 11.29, 16.66], [-2.24, 11.28, 19.86], [-4.54, 9.09, 19.9], [-4.59, 8.83, 23.08], [-2.31, 11.26, 23.27], [-6.77, 11.29, 7.12], [-9.03, 9.04, 7.12], [0.0, 0.0, 10.26], [2.26, 2.26, 10.25], [2.26, 2.26, 13.47], [0.0, 0.0, 13.47], [0.0, 0.0, 16.66], [2.26, 2.26, 16.66], [2.23, 2.27, 19.86], [0.03, 0.03, 19.92], [8.9, 8.99, 23.22], [2.26, 2.28, 23.26], [2.26, 6.78, 7.12], [0.0, 4.52, 7.12], [0.0, 4.52, 10.26], [2.26, 6.78, 10.25], [2.26, 6.78, 13.47], [0.0, 4.52, 13.47], [0.0, 4.52, 16.66], [2.26, 6.78, 16.66], [2.27, 6.76, 19.82], [-0.0, 4.51, 19.89], [-0.21, 4.63, 23.08], [2.26, 6.66, 22.86], [2.26, 11.29, 7.12], [0.0, 9.04, 7.12], [0.0, 9.04, 10.26], [2.26, 11.3, 10.25], [2.26, 11.29, 13.47], [0.0, 9.03, 13.47], [0.0, 9.03, 16.66], [2.26, 11.29, 16.66], [2.26, 11.3, 19.85], [-0.0, 9.04, 19.89], [0.2, 8.93, 23.08], [2.27, 11.27, 22.9], [-6.77, 6.78, 7.12], [0.0, 13.55, 7.12], [0.0, 13.56, 10.26], [-6.77, 6.78, 10.25], [2.26, 15.81, 13.47], [0.0, 13.55, 13.47], [0.0, 13.55, 16.66], [2.26, 15.81, 16.66], [2.22, 15.79, 19.84], [-0.04, 13.51, 19.93], [0.11, 13.58, 23.23], [2.24, 15.76, 22.88], [-2.26, 15.81, 7.12], [-4.51, 13.55, 7.12], [4.52, 4.52, 10.26], [6.78, 6.78, 10.25], [-2.26, 15.81, 13.47], [4.52, 4.52, 13.47], [4.52, 4.52, 16.66], [-2.26, 15.81, 16.66], [-2.24, 15.82, 19.84], [-4.5, 13.49, 19.91], [4.57, 4.71, 23.1], [6.78, 6.81, 22.88], [-2.26, 2.26, 7.12], [4.52, 9.04, 7.12], [4.52, 9.04, 10.26], [-2.26, 2.26, 10.25], [6.78, 11.29, 13.47], [4.52, 9.03, 13.47], [4.52, 9.03, 16.66], [6.78, 11.29, 16.66], [6.76, 11.28, 19.84], [4.51, 9.02, 19.83], [4.52, 9.06, 23.02], [-2.28, 2.28, 22.9], [-0.97, 4.02, 43.14], [-1.98, 6.07, 43.33], [3.67, 12.82, 43.33], [-0.06, 6.73, 41.88], [-3.67, 4.93, 41.88], [-2.75, 3.13, 40.44], [-4.59, 6.72, 40.44], [-0.96, 4.03, 39.04], [-2.77, 7.64, 39.04], [-1.86, 5.83, 37.63], [3.56, 13.06, 37.63], [-5.48, 8.54, 36.22], [-3.67, 4.93, 36.22], [-2.77, 3.12, 34.82], [-4.57, 6.74, 34.82], [-0.96, 4.03, 33.41], [-2.77, 7.64, 33.41], [-1.86, 5.83, 32.01], [3.56, 13.06, 32.01], [-5.46, 8.54, 30.59], [-3.65, 4.92, 30.61], [-2.73, 3.15, 29.15], [-4.49, 6.72, 29.14], [2.68, 14.89, 27.74], [4.46, 11.25, 27.75], [-1.65, 5.88, 26.28], [3.43, 13.0, 26.33], [-3.6, 4.93, 27.1], [-4.58, 11.25, 43.14], [3.44, 4.27, 43.33], [0.06, 1.98, 43.33], [-3.67, 13.96, 41.88], [1.75, 3.12, 41.88], [-6.37, 10.35, 40.44], [0.83, 4.92, 40.44], [-4.57, 11.25, 39.04], [2.65, 5.83, 39.04], [3.56, 4.03, 37.63], [-0.06, 2.22, 37.63], [-0.06, 6.74, 36.22], [1.75, 3.12, 36.22], [-6.38, 10.35, 34.82], [0.85, 4.93, 34.82], [-4.57, 11.25, 33.41], [2.65, 5.83, 33.41], [3.56, 4.03, 32.01], [-0.06, 2.22, 32.01], [-0.06, 6.73, 30.59], [1.77, 3.1, 30.62], [-6.35, 10.36, 29.24], [0.86, 4.9, 29.26], [-0.81, 4.02, 27.71], [-8.08, 9.51, 27.75], [3.74, 4.1, 26.35], [-0.15, 2.11, 26.26], [2.01, 2.74, 25.41], [6.26, 7.64, 43.14], [5.24, 9.69, 43.33], [1.87, 7.4, 43.33], [7.17, 10.35, 41.88], [3.55, 8.54, 41.88], [4.48, 6.74, 40.44], [2.64, 10.34, 40.44], [6.27, 7.64, 39.04], [4.46, 11.25, 39.04], [5.36, 9.45, 37.63], [1.75, 7.64, 37.63], [1.75, 12.16, 36.22], [3.56, 8.54, 36.22], [4.46, 6.74, 34.82], [2.65, 10.35, 34.82], [6.27, 7.64, 33.41], [4.46, 11.25, 33.41], [5.36, 9.45, 32.01], [1.75, 7.64, 32.01], [1.74, 12.16, 30.59], [3.54, 8.55, 30.61], [4.38, 6.75, 29.15], [2.62, 10.32, 29.15], [0.69, 9.45, 27.72], [2.52, 5.76, 27.7], [5.49, 9.51, 26.33], [1.52, 7.58, 26.3], [3.48, 8.54, 27.07], [2.65, 14.86, 43.14], [-7.41, 7.88, 43.33], [-1.75, 14.63, 43.33], [-5.48, 8.54, 41.88], [-0.06, 15.77, 41.88], [0.86, 13.97, 40.44], [8.06, 8.53, 40.44], [2.65, 14.87, 39.04], [-8.19, 9.45, 39.04], [-7.28, 7.64, 37.63], [-1.86, 14.87, 37.63], [7.17, 10.35, 36.22], [-0.06, 15.77, 36.22], [0.85, 13.96, 34.82], [8.07, 8.54, 34.82], [2.65, 14.87, 33.41], [-8.19, 9.45, 33.41], [-7.28, 7.64, 32.01], [-1.86, 14.87, 32.01], [7.17, 10.34, 30.59], [-0.06, 15.77, 30.62], [0.82, 13.99, 29.16], [8.1, 8.52, 29.16], [6.24, 7.61, 27.74], [-1.06, 12.99, 27.76], [-7.14, 7.73, 26.31], [-2.01, 14.77, 26.31], [-0.06, 15.77, 27.1], [0.84, 9.44, 43.14], [-0.18, 11.49, 43.33], [-3.56, 9.21, 43.33], [1.75, 12.15, 41.88], [-1.87, 10.35, 41.88], [-0.95, 8.55, 40.44], [-2.78, 12.14, 40.44], [0.85, 9.45, 39.04], [-0.96, 13.06, 39.04], [-0.06, 11.25, 37.63], [-3.67, 9.45, 37.63], [-3.67, 13.96, 36.22], [-1.86, 10.35, 36.22], [-0.96, 8.54, 34.82], [-2.77, 12.16, 34.82], [0.85, 9.45, 33.41], [-0.96, 13.06, 33.41], [-0.06, 11.25, 32.01], [-3.67, 9.45, 32.01], [-3.68, 13.96, 30.59], [-1.88, 10.37, 30.62], [-0.98, 8.57, 29.26], [-2.8, 12.15, 29.24], [-4.57, 11.26, 27.78], [-2.64, 7.71, 27.69], [0.06, 11.36, 26.28], [-3.84, 9.4, 26.34], [-2.09, 10.75, 25.41]], "largest_force_eV_per_A": 0.044}, "notes_on_the_results": {"warnings": ["AlAs's bare levels, and so the dipole, are those of its partly filled plane, and may be far from a real surface's. So may the line-up, where the crystals hardly bond.", "The joined cell has rearranged, moving an atom of Al in AlAs by 2.1 Å, and another search could end elsewhere.", "Alone, the slab of AlAs has rearranged, moving an atom of Al by 1.4 Å. Its bare levels are that slab's, and the work is measured against it."]}, "run_times": ["structure search with the learned potential PET-MAD and D3 (236 atoms): 588 s on 16 vCPUs (AMD EPYC).", "r²SCAN+rVV10 potentials and edges of a bulk crystal in our DFT code, 2 runs (2 atoms): 4 to 5 s each on 16 vCPUs (AMD EPYC).", "HSE06 band edges of a bulk crystal in our DFT code, 2 runs (2 atoms): 6 to 8 s each on 16 vCPUs (AMD EPYC).", "r²SCAN+rVV10 relaxation of a slab in our DFT code, 6 runs (96 to 236 atoms): 50 to 3,833 s each on 16 vCPUs (AMD EPYC, Intel Xeon).", "r²SCAN+rVV10 single point of a slab in our DFT code, 5 runs (96 to 236 atoms): 75 to 277 s each on 16 vCPUs (AMD EPYC)."]}